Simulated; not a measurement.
{"property": "local vibrational modes of a defect", "host": "wurtzite ZnO", "formula": "ZnO", "defect": "Ag on a site of Zn paired with Si on a site of Zn", "symbol": "Ag_Zn–Si_Zn", "charge": "+1", "space_group_of_the_host": "P6_3mc", "series": ["Local modes of Si on a site of Zn paired with another defect, in wurtzite ZnO", "Local modes of Ag_Zn–Si_Zn in wurtzite ZnO, by charge", "Local modes of Ag_Zn–Si_Zn(+1) across hosts"], "method": "Every value is calculated by DFT, and not measured, in the plane-wave PAW program VASP 6.6.1, and is in the meta-GGA r²SCAN unless it's under another method's name. The cell has 72 sites, on the lattice of r²SCAN in our DFT code, with one mean-value k-point, a cutoff of 500 eV and the PAW files Ag_sv_GW, O_GW_new, Si and Zn_GW. Its charge has a uniform background, and its forces no correction for that. Each run began with a rough one in PBEsol, from neutral atoms, whose mismatch in charge can set off a BRMIX warning there. The form and spin that it starts from were the lowest at this charge in HSE06, in a search of many sites, shapes and spins in our DFT code, on an earlier build, in which this charge is stable for some Fermi levels. That leaves out states whose carrier spreads into the host's bands. Such a search misses a lower form in about 4% of cases. r²SCAN relaxed that start, and moved the light atom (Si#1) by ±0.02 Å along three axes. The other force constants began as the perfect supercell's in r²SCAN, with guessed springs for new bonds. Those that a local mode needs were then calculated, by further moves along it, until at least 95% of it lay along calculated moves. That analysis is by our own code. To compare methods, the screened hybrid HSE06 and the GGAs PBEsol and RPBE were each set to relax the defect in that cell, and to move it there along the highest of those modes, up to three (only the highest of a degenerate set), allowing for a small change in their shape. All keep that one lattice. Each method's own would change its values. There is no dispersion term, spin–orbit coupling, temperature or zero-point expansion of the lattice.", "lab_check": "For modes of heavier atoms, r²SCAN passed a check against 45 measured lines in semiconductors, with none in an oxide. It found no mode for one. Its harmonic values of the rest were 2.0% off on average and 9% at worst, and its changes between defects in one host were 8% off, with the right sign in 269 of the 270 that were over 3%. HSE06 was about 2% off, and PBEsol and RPBE 3 to 4% too low. Over both H and heavier atoms, 45 isotope shifts were 4.6% off. Most of the measured lines were read in abstracts, reviews and tables, and no mode in a gap of the host's bands was among them.", "known_error": "In 95 defects in oxides, nitrides and other crystals with wide gaps, a cell of about twice this size changed local modes by 0.5% on average and 2.6% at most, but for one that relaxed otherwise. A 2×2×2 k-mesh changed those of about 120 defects by 0.2% on average and 3% at most. Harder PAW files at 950 eV changed 115 defects' modes by 0.5% on average and 7% at most. Moving every atom changed three defects' by at most 0.2%. A mode near a band's edge can count as local in one cell and not in another, and one can be missed if it's weakly localised, above all in a gap, or if it lies mostly on a displaced neighbour. Under 1,000 cm⁻¹ HSE06's values, which come from its forces, are now and then rough. ", "definitions": "A local mode here lies outside the perfect crystal's phonon bands (over 1% above their top, or in a gap and 2.5% clear of them), and has at least 30% of its kinetic energy on the light atoms and their neighbours. The defect's other atoms may have modes of their own, which are given apart, and only where they were calculated and lie over 2% above the bands. The point group is that of the atoms within about 3 Å of the defect, to 0.05 Å. Modes that it makes degenerate are given as one, at their mean, since the cell's shape and its k-points can split them, and can lower the point group too. Wavenumbers are harmonic unless they're called anharmonic, and are for each element's commonest isotope. Whether a mode shows in infrared absorption or Raman scattering isn't calculated. A light atom's force constants and own wavenumbers are with every other atom held, along its three principal axes, and aren't lines of a spectrum. Its quartiles are those of the wavenumbers among which its kinetic energy along that axis is shared once all atoms move. Inside the host's bands these are rough, since they rest mostly on the perfect crystal's force constants, and are no sharp lines. A small v is a vacancy.", "structure_in_r²SCAN": {"shape": "One Ag lies on a 4-fold site of Zn, with 4 O at 2.21 to 2.45 Å. One Si lies on a 4-fold site of Zn, with 4 O at 1.63 to 1.67 Å. Those two atoms are 3.46 Å apart.", "point_group": "C1", "atoms_Å": {"Si#1": "0.000 0.000 0.000", "O#2": "-1.233 -0.874 -0.608", "O#3": "-0.034 1.578 -0.526", "O#4": "-0.037 0.017 1.666", "O#5": "1.402 -0.739 -0.516", "Ag#6": "-3.456 -0.077 0.033", "Zn#7": "-1.661 -2.778 0.011"}, "largest_force_left_eV/Å": 0.008}, "electrons_in_r²SCAN": {"net_spin_μB": 0, "least_gap_within_one_spin_at_the_k_point_eV": 1.75, "energies_of_other_net_spins_above_it_unrelaxed_eV": {"2 μB": 1.97}}, "top_of_the_host's_phonon_bands_in_r²SCAN": "584 cm⁻¹, from the force constants of a perfect cell of 140 sites. Those lack the long-range field of the longest longitudinal optical waves, which may lie higher, or in a gap. Without that field a gap among the optical bands can also close, and a mode in it then isn't listed.", "local_modes": [{"r²SCAN_wavenumber_cm⁻¹": 905, "degeneracy": 1, "lies": "55% above the host's phonon bands", "motion": "It mainly stretches O#2–Si#1.", "shares_of_its_kinetic_energy": {"O#2": 0.55, "Si#1": 0.41}, "moves_for_a_longest_of_1": {"Si#1": "0.45 0.40 0.25", "O#2": "-0.75 -0.55 -0.37", "O#3": "-0.02 -0.16 0.04", "O#4": "-0.02 -0.02 -0.12"}, "changes_of_bonds_with_those_moves": {"Si#1–O#2": 1.65, "Si#1–O#3": -0.45, "Si#1–O#4": -0.37, "Si#1–O#5": -0.13}, "direction_of_Si#1's_move": "67° from the c axis", "isotopes_in_r²SCAN": [{"change": "³⁰Si in place of ²⁸Si at Si#1", "wavenumber_cm⁻¹": 892, "shift_cm⁻¹": -12.3}, {"change": "¹⁸O in place of ¹⁶O at O#2", "wavenumber_cm⁻¹": 878, "shift_cm⁻¹": -26.6}], "by_method_cm⁻¹": {"r²SCAN": 905, "HSE06": 920, "PBEsol": 876, "RPBE": 899}, "methods'_range_as_%_of_their_mean": 4.9}, {"r²SCAN_wavenumber_cm⁻¹": 826, "degeneracy": 1, "lies": "41% above the host's phonon bands", "shares_of_its_kinetic_energy": {"Si#1": 0.43, "O#5": 0.3, "O#3": 0.23}, "moves_for_a_longest_of_1": {"Si#1": "-0.59 0.70 -0.01", "O#2": "0.13 0.08 0.08", "O#3": "0.04 -0.84 0.28", "O#4": "0.04 -0.04 -0.05", "O#5": "0.87 -0.42 -0.27"}, "changes_of_bonds_with_those_moves": {"Si#1–O#2": -0.24, "Si#1–O#3": -1.56, "Si#1–O#5": 1.8}, "direction_of_Si#1's_move": "90° from the c axis", "isotopes_in_r²SCAN": [{"change": "³⁰Si in place of ²⁸Si at Si#1", "wavenumber_cm⁻¹": 814, "shift_cm⁻¹": -11.9}], "by_method_cm⁻¹": {"r²SCAN": 826, "HSE06": 842, "PBEsol": 798, "RPBE": 821}, "methods'_range_as_%_of_their_mean": 5.3}, {"r²SCAN_wavenumber_cm⁻¹": 818, "degeneracy": 1, "lies": "40% above the host's phonon bands", "shares_of_its_kinetic_energy": {"Si#1": 0.44, "O#4": 0.31, "O#3": 0.13, "O#5": 0.09}, "moves_for_a_longest_of_1": {"Si#1": "0.27 0.24 -0.83", "O#3": "-0.01 -0.60 0.24", "O#4": "-0.04 0.00 1.00", "O#5": "-0.47 0.20 0.19"}, "changes_of_bonds_with_those_moves": {"Si#1–O#3": -1.13, "Si#1–O#4": 1.83, "Si#1–O#5": -0.92}, "direction_of_Si#1's_move": "24° from the c axis", "isotopes_in_r²SCAN": [{"change": "³⁰Si in place of ²⁸Si at Si#1", "wavenumber_cm⁻¹": 807, "shift_cm⁻¹": -12.0}, {"change": "¹⁸O in place of ¹⁶O at O#4", "wavenumber_cm⁻¹": 809, "shift_cm⁻¹": -9.7}], "by_method_cm⁻¹": {"r²SCAN": 818, "HSE06": 833, "PBEsol": 791, "RPBE": 814}, "methods'_range_as_%_of_their_mean": 5.1}, {"r²SCAN_wavenumber_cm⁻¹": 779, "degeneracy": 1, "lies": "33% above the host's phonon bands", "motion": "It's mostly a motion of other atoms, with under a tenth of its kinetic energy on Si#1.", "shares_of_its_kinetic_energy": {"O#4": 0.32, "O#5": 0.27, "O#3": 0.26, "O#2": 0.1, "Si#1": 0.04}, "moves_for_a_longest_of_1": {"Si#1": "-0.18 -0.12 -0.15", "O#2": "-0.44 -0.31 -0.20", "O#3": "0.01 0.85 -0.28", "O#4": "-0.01 0.02 1.00", "O#5": "0.80 -0.35 -0.25"}, "changes_of_bonds_with_those_moves": {"Si#1–O#2": 0.32, "Si#1–O#3": 0.96, "Si#1–O#4": 1.14, "Si#1–O#5": 0.96}, "isotopes_in_r²SCAN": [{"change": "³⁰Si in place of ²⁸Si at Si#1", "wavenumber_cm⁻¹": 778, "shift_cm⁻¹": -1.1}]}, {"r²SCAN_wavenumber_cm⁻¹": 277, "degeneracy": 1, "lies": "in the gap between the host's phonon bands, from 269 to 379 cm⁻¹", "shares_of_its_kinetic_energy": {"Si#1": 0.12, "O#4": 0.1, "Zn#7": 0.08, "O#2": 0.07, "O#3": 0.06, "O#5": 0.06}, "moves_for_a_longest_of_1": {"Si#1": "0.52 0.63 0.19", "O#2": "0.59 0.49 0.30", "O#3": "0.39 0.67 0.21", "O#4": "0.61 0.76 0.22", "O#5": "0.48 0.64 0.14", "Zn#7": "-0.28 -0.35 0.05"}, "isotopes_in_r²SCAN": [{"change": "³⁰Si in place of ²⁸Si at Si#1", "wavenumber_cm⁻¹": 276, "shift_cm⁻¹": -0.9}]}], "light_atoms_in_r²SCAN": [{"atom": "Si#1", "neighbours_Å": {"O#2": 1.629, "O#3": 1.664, "O#4": 1.666, "O#5": 1.667}, "principal_axes": [{"axis": "-0.61 -0.69 -0.39", "force_constant_eV/Å²": 44.3, "own_wavenumber_cm⁻¹": 656, "quartiles_cm⁻¹": [280, 520, 900]}, {"axis": "0.46 -0.71 0.54", "force_constant_eV/Å²": 37.9, "own_wavenumber_cm⁻¹": 607, "quartiles_cm⁻¹": [260, 510, 830]}, {"axis": "-0.64 0.15 0.75", "force_constant_eV/Å²": 37.3, "own_wavenumber_cm⁻¹": 602, "quartiles_cm⁻¹": [260, 500, 820]}]}], "bonds_by_method_Å": {"mean from Si#1 to O#2, O#3, O#4 and O#5": {"r²SCAN": 1.656, "HSE06": 1.652, "PBEsol": 1.669, "RPBE": 1.661}}, "host_crystal": {"primitive_cell_Å": ["3.2354 0.0000 0.0000", "-1.6177 2.8020 0.0000", "0.0000 0.0000 5.2115"], "supercell_matrices": {"72 sites": [[-1, -3, -1], [1, 3, -1], [3, 0, -1]]}}, "run_times": ["r²SCAN relaxation, force constants and local modes, in VASP, in the small cell (72 atoms): 9,593 s on 16 vCPUs (AMD EPYC).", "HSE06 relaxation and displacements, in VASP, in the small cell (72 atoms): 5,542 s on 32 vCPUs (AMD EPYC).", "PBEsol relaxation and displacements, in VASP, in the small cell (72 atoms): 904 s on 16 vCPUs (Intel Xeon).", "RPBE relaxation and displacements, in VASP, in the small cell (72 atoms): 1,124 s on 16 vCPUs (AMD EPYC).", "r²SCAN single point at another spin, in VASP, in the small cell (72 atoms): 267 s on 16 vCPUs (AMD EPYC)."]}